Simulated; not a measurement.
{"series": "Clusters of 2 W atoms", "what_changes": "the substrate", "about": "These values are gathered from the members' own records, and the series may have further members that aren't given here. A pair of members is compared in the methods that have both. The methods disagree on it if two put it in opposite orders, each by more than any stated margin, and it's otherwise too close to tell if one is within that margin. Signs are counted likewise. A percentage is null where the mean size is within the margin. Agreement between methods doesn't show that they're right.", "quantities": [{"quantity": "binding per atom, against lone adatoms, in eV", "methods_and_checks": ["Slab DFT in our DFT code, on the lowest flat and heaped clusters that a search with learned potentials and DFT found. Each semilocal method relaxed those, and any hybrid's or VASP's values are single points. A positive binding is a gain. One that breaks or much stretches a bond of the slab counts as reacted, and is used only where no other was found, or where most clusters react. A cluster is heaped if an atom sits on top of others, or stands over 1.2 Å above one and clearly further from the slab, so an upright one counts. Any other is called flat, and can be tilted, puckered or even three-dimensional. Either may be a saddle. This method missed our own marks against measurements. In r²SCAN+rVV10, dimers' binding on metals had a median error of 47% (0.09 eV; always guessing the measured median gives 34%), too strong in 6 of 14, with the right sign in 10 of 11 changes over 0.1 eV. Lone atoms' binding, nearly all on metals, had a median error of 26% (0.53 eV; always guessing the measured median gives 15%), too strong in 21 of 26, with the right sign in 48 of 62 changes over 0.1 eV. Whether the flat cluster of six is the lower gave the observed wetting in 50 of 59 pairs, and wrongly said 'wets' in 9 and 'does not wet' in 0, while guessing that metals alone are wetted gets 50. No nitride, silica or passivated face was among these. The search can miss a form's lowest cluster, and the slab, its mesh or a sheet's cell can be too small. A search of twice the effort from another seed, on 25 random pairs whose surface mostly stays intact, ended over 0.1 eV lower for 8 of 129 structures and as much higher for 1 (by at most 1.2 eV, or 11% of that one's binding against free atoms). It found 6 forms that the first hadn't, and missed 3. With a denser mesh (and a metal one layer thicker) or a wider sheet, the binding per atom of 12 clusters of four against free atoms moved by at most 0.09 eV (2%). Heaped less flat moved by at most 0.11 eV (10% of its mean size), but for one case whose new search missed the lowest heap, by 2.0 eV."], "members": [{"member": "4H-SiC(0001), with one H on each top Si atom", "note": "The surface reacts, and a lower structure may well have been missed.", "r²SCAN+rVV10": 1.53, "PBEsol": 1.35, "rev-vdW-DF2": 1.46, "HSE06+D3(BJ)": 1.43}, {"member": "Ag(111)", "r²SCAN+rVV10": 1.58, "RPBE": 1.75, "PBEsol": 2.12}, {"member": "Al(111)", "note": "Its own record lists doubts.", "r²SCAN+rVV10": 1.36, "RPBE": 1.25, "PBEsol": 1.37}, {"member": "Cu(100)", "r²SCAN+rVV10": 1.51, "RPBE": 1.6, "PBEsol": 1.79}, {"member": "Cu(111)", "r²SCAN+rVV10": 1.47, "RPBE": 1.59, "PBEsol": 1.92}, {"member": "Ge(100)-(2×1), with one H on each dimer atom", "note": "In r²SCAN+rVV10 the lone adatom has sunk into the surface, while 2 of the 2 atoms of the cluster that the energies use lie over 1.5 Å higher. So its bindings against lone adatoms include the cost of bringing those up, and don't say how atoms bind when they meet on top of the surface. The surface reacts, and a lower structure may well have been missed.", "r²SCAN+rVV10": 0.6, "PBEsol": 0.28, "rev-vdW-DF2": 0.41, "HSE06+D3(BJ)": 0.27}, {"member": "Ir(111)", "r²SCAN+rVV10": -0.13, "RPBE": -0.16, "PBEsol": -0.13}, {"member": "Mo(110)", "r²SCAN+rVV10": 0.25, "RPBE": 0.23, "PBEsol": 0.28}, {"member": "Mo(110), with half a layer of O in threefold hollows (2×1)", "note": "In RPBE its lone adatom is another, from a wider search. The surface reacts, and a lower structure may well have been missed.", "r²SCAN+rVV10": 1.12, "RPBE": 0.9, "PBEsol": 1.11}, {"member": "Pt(111)", "note": "Its own record lists doubts.", "r²SCAN+rVV10": -0.12, "RPBE": -0.17, "PBEsol": -0.05}, {"member": "Rh(111)", "note": "Its own record lists doubts.", "PBEsol": -0.11, "r²SCAN+rVV10": -0.09, "RPBE": -0.13}, {"member": "Ru(0001)", "r²SCAN+rVV10": -0.13, "RPBE": -0.12, "PBEsol": -0.11}, {"member": "Ru(0001), with a full layer of H in fcc hollows", "note": "The surface reacts, and a lower structure may well have been missed.", "r²SCAN+rVV10": 0.71, "RPBE": 0.74, "PBEsol": 0.74}, {"member": "Ru(0001), with a quarter layer of O in hcp hollows (2×2)", "note": "The surface reacts, and a lower structure may well have been missed.", "r²SCAN+rVV10": 0.92, "RPBE": 0.52, "PBEsol": 0.87}, {"member": "Si(100)-(2×1), with one Cl on each dimer atom", "note": "In r²SCAN+rVV10 the lone adatom has sunk into the surface, while 2 of the 2 atoms of the cluster that the energies use lie over 1.5 Å higher. So its bindings against lone adatoms include the cost of bringing those up, and don't say how atoms bind when they meet on top of the surface. The surface reacts, and a lower structure may well have been missed.", "r²SCAN+rVV10": 0.78, "PBEsol": 0.5, "rev-vdW-DF2": 0.94, "HSE06+D3(BJ)": 0.64}, {"member": "Si(100)-(2×1), with one H on each dimer atom", "note": "In r²SCAN+rVV10 the lone adatom has sunk into the surface, while 2 of the 2 atoms of the cluster that the energies use lie over 1.5 Å higher. So its bindings against lone adatoms include the cost of bringing those up, and don't say how atoms bind when they meet on top of the surface. The surface reacts, and a lower structure may well have been missed.", "r²SCAN+rVV10": 0.37, "PBEsol": 0.26, "rev-vdW-DF2": 0.56, "HSE06+D3(BJ)": 0.25}, {"member": "Si(100)-(2×1), with one OH and one H on each dimer, and every OH on the same side of the row", "note": "The cluster that the energies use lies wholly beneath the slab's top layer, so they say nothing of how the metal binds to this surface or wets it. The surface reacts, and a lower structure may well have been missed.", "r²SCAN+rVV10": 0.25, "PBEsol": 0.33, "rev-vdW-DF2": 0.34, "HSE06+D3(BJ)": 0.22}, {"member": "Si(111), with one H on each top Si atom", "note": "The surface reacts, and a lower structure may well have been missed.", "r²SCAN+rVV10": 0.09, "PBEsol": -0.2, "rev-vdW-DF2": 0.14, "HSE06+D3(BJ)": 0.13}, {"member": "Ta(110)", "r²SCAN+rVV10": 0.25, "RPBE": 0.22, "PBEsol": 0.28}, {"member": "Ti(0001)", "note": "Its own record lists doubts.", "PBEsol": 0.51, "r²SCAN+rVV10": 0.54, "RPBE": 0.45}, {"member": "TiN(111), with a full layer of F in the places of the next N", "note": "Its flat form's atoms differ in height by 0.9 Å, so that form isn't a level layer. A reacted structure lies 4.0 eV lower in r²SCAN+rVV10. Its own record lists doubts.", "r²SCAN+rVV10": 1.92, "RPBE": 2.21, "PBEsol": 2.74}, {"member": "TiN(111), with a full layer of NH in the places of the next N", "note": "A reacted structure lies 3.2 eV lower in r²SCAN+rVV10. Its own record lists doubts.", "r²SCAN+rVV10": 0.42, "RPBE": 0.4, "PBEsol": 0.33}, {"member": "TiN(111), with a full layer of O in the places of the next N", "note": "A reacted structure lies 2.0 eV lower in r²SCAN+rVV10. Its own record lists doubts.", "r²SCAN+rVV10": 0.19, "RPBE": 0.07, "PBEsol": -0.24}, {"member": "TiN(111), with a full layer of O in the places of the next N, and H on one O in three", "note": "A reacted structure lies 3.3 eV lower in r²SCAN+rVV10. Its own record lists doubts.", "r²SCAN+rVV10": 0.76, "PBEsol": 0.31}, {"member": "W(110)", "r²SCAN+rVV10": 0.11, "RPBE": 0.1, "PBEsol": 0.17}, {"member": "W(110), with half a layer of O in threefold hollows (2×1)", "note": "The surface reacts, and a lower structure may well have been missed.", "r²SCAN+rVV10": 1.05, "RPBE": 0.8, "PBEsol": 1.0}, {"member": "a free monolayer of MoS₂, with one top S in 16 missing", "note": "The lone adatom sits in the cell's one vacancy, so a binding against lone adatoms or smaller clusters sets one cluster on one vacancy against parts that each have their own. It's far weaker than the binding of an atom that arrives over the perfect sheet, and a negative value doesn't mean that the atoms repel. Its flat form's atoms differ in height by 1.0 Å, so that form isn't a level layer. A reacted structure lies 0.9 eV lower in r²SCAN+rVV10. Its own record lists doubts.", "r²SCAN+rVV10": 0.19, "PBEsol": 0.35, "rev-vdW-DF2": 0.32, "HSE06+D3(BJ)": -0.05}, {"member": "bare AlN(10-10)", "r²SCAN+rVV10": 1.46, "PBEsol": 1.62, "rev-vdW-DF2": 1.64, "HSE06+D3(BJ)": 1.39}, {"member": "bare C54-TiSi₂(001)", "note": "A reacted structure lies 4.5 eV lower in r²SCAN+rVV10. Its own record lists doubts.", "r²SCAN+rVV10": 0.67, "RPBE": 0.63, "PBEsol": 0.69}, {"member": "bare CoSi₂(111), ending in a Si–Co–Si trilayer", "note": "Its flat form's atoms differ in height by 0.8 Å, so that form isn't a level layer. A reacted structure lies 1.5 eV lower in r²SCAN+rVV10. Its own record lists doubts.", "r²SCAN+rVV10": -1.18}, {"member": "bare GaAs(110)", "note": "The surface reacts, and a lower structure may well have been missed.", "r²SCAN+rVV10": 0.77, "PBEsol": 0.61, "rev-vdW-DF2": 0.62, "HSE06+D3(BJ)": 0.66}, {"member": "bare GaN(10-10)", "note": "Its own record lists doubts.", "r²SCAN+rVV10": 0.76, "PBEsol": 0.75, "rev-vdW-DF2": 0.62, "HSE06+D3(BJ)": 0.8}, {"member": "bare Ge(100), with buckled dimers (p(2×2))", "note": "The cluster that the energies use lies wholly beneath the slab's top layer, so they say nothing of how the metal binds to this surface or wets it. In PBEsol a structure is from another search. The surface reacts, and a lower structure may well have been missed.", "r²SCAN+rVV10": 0.24, "PBEsol": 0.08, "rev-vdW-DF2": 0.21, "HSE06+D3(BJ)": 0.24}, {"member": "bare InP(110)", "note": "The cluster that the energies use lies wholly beneath the slab's top layer, so they say nothing of how the metal binds to this surface or wets it. The surface reacts, and a lower structure may well have been missed.", "r²SCAN+rVV10": 0.52, "PBEsol": 0.59, "rev-vdW-DF2": 0.46, "HSE06+D3(BJ)": 0.57}, {"member": "bare IrO₂(110)", "note": "Its own record lists doubts.", "r²SCAN+rVV10": 0.44}, {"member": "bare MgO(100)", "PBEsol": 2.33, "rev-vdW-DF2": 2.11, "HSE06+D3(BJ)": 1.5}, {"member": "bare NiAl(110)", "r²SCAN+rVV10": 0.8, "RPBE": 0.9}, {"member": "bare NiSi(010), in the setting Pnma, whose b is the shortest axis", "note": "The surface reacts, and a lower structure may well have been missed.", "r²SCAN+rVV10": 0.26, "RPBE": 0.26}, {"member": "bare RuAl(110)", "note": "Its own record lists doubts.", "PBEsol": 0.11, "r²SCAN+rVV10": 0.16, "RPBE": 0.2}, {"member": "bare RuO₂(110)", "note": "The surface reacts, and a lower structure may well have been missed.", "PBEsol": -0.7, "r²SCAN+rVV10": -1.29, "RPBE": -0.43}, {"member": "bare Si(100), with buckled dimers (p(2×2))", "note": "A reacted structure lies 0.7 eV lower in r²SCAN+rVV10. Its own record lists doubts.", "r²SCAN+rVV10": 0.16, "PBEsol": -0.12, "HSE06+D3(BJ)": 0.33}, {"member": "bare TaC(100)", "r²SCAN+rVV10": 1.18, "RPBE": 1.18, "PBEsol": 1.3}, {"member": "bare TiC(100)", "r²SCAN+rVV10": 0.13, "RPBE": 0.22, "PBEsol": 0.22}, {"member": "bare TiN(100)", "r²SCAN+rVV10": 1.38, "RPBE": 1.42, "PBEsol": 1.55}, {"member": "bare TiN(111), ending in Ti", "note": "Its own record lists doubts.", "PBEsol": 0.88, "r²SCAN+rVV10": 0.81, "RPBE": 0.8}, {"member": "bare WC(0001), ending in W", "r²SCAN+rVV10": 0.2, "RPBE": 0.2, "PBEsol": 0.24}, {"member": "bare ZrN(100)", "r²SCAN+rVV10": 0.98, "RPBE": 1.02, "PBEsol": 1.14}, {"member": "bare bixbyite In₂O₃(111)", "note": "The surface reacts, and a lower structure may well have been missed.", "r²SCAN+rVV10": -1.04, "PBEsol": -0.94, "rev-vdW-DF2": -0.86, "HSE06+D3(BJ)": -0.78}, {"member": "bare cubic TaN(100), distorted", "note": "A reacted structure lies 0.6 eV lower in PBEsol. Its own record lists doubts.", "PBEsol": 1.07, "r²SCAN+rVV10": 0.98, "RPBE": 0.93}, {"member": "bare hexagonal La₂O₃(0001)", "r²SCAN+rVV10": 1.55, "PBEsol": 1.5, "rev-vdW-DF2": 1.55, "HSE06+D3(BJ)": 1.44}, {"member": "bare monoclinic HfO₂(-111)", "note": "A reacted structure lies 0.4 eV lower in r²SCAN+rVV10. Its own record lists doubts.", "r²SCAN+rVV10": 1.57, "PBEsol": 1.9, "rev-vdW-DF2": 1.87, "HSE06+D3(BJ)": 1.55}, {"member": "bare monoclinic WO₃(001)", "note": "Its heaped form reaches 1.7 Å deeper than the flat one, into the surface or a hollow of it, and so isn't a mound on top. A reacted structure lies 1.0 eV lower in r²SCAN+rVV10. Its own record lists doubts.", "r²SCAN+rVV10": -0.64, "PBEsol": -0.48, "rev-vdW-DF2": -0.34, "HSE06+D3(BJ)": -0.48}, {"member": "bare monoclinic ZrO₂(-111)", "note": "A reacted structure lies 0.6 eV lower in r²SCAN+rVV10. Its own record lists doubts.", "r²SCAN+rVV10": 1.48, "PBEsol": 1.46, "rev-vdW-DF2": 1.55, "HSE06+D3(BJ)": 1.41}, {"member": "bare rutile TiO₂(110)", "note": "A reacted structure lies 0.6 eV lower in r²SCAN+rVV10. Its own record lists doubts.", "r²SCAN+rVV10": 0.84, "PBEsol": 0.97, "rev-vdW-DF2": 0.79, "HSE06+D3(BJ)": 1.33}, {"member": "bare tetragonal W₂N(001), of the β-Mo₂N type", "note": "A reacted structure lies 2.7 eV lower in PBEsol. Its own record lists doubts.", "PBEsol": 0.26, "r²SCAN+rVV10": 0.33, "RPBE": 0.18}, {"member": "bare wurtzite ZnO(10-10)", "note": "A reacted structure lies 2.3 eV lower in r²SCAN+rVV10. Its own record lists doubts.", "r²SCAN+rVV10": 1.67, "PBEsol": 2.25, "rev-vdW-DF2": 2.07, "HSE06+D3(BJ)": 1.48}, {"member": "bare α-Al₂O₃(0001)", "note": "Its own record lists doubts.", "r²SCAN+rVV10": 1.46, "PBEsol": 1.85, "rev-vdW-DF2": 1.73, "HSE06+D3(BJ)": 1.45}, {"member": "bare α-MoO₃(010)", "note": "A reacted structure lies 1.0 eV lower in r²SCAN+rVV10. Its own record lists doubts.", "r²SCAN+rVV10": -0.29, "HSE06+D3(BJ)": -0.81}, {"member": "bare β-Mo₂N(001)", "note": "A reacted structure lies 1.4 eV lower in PBEsol. Its own record lists doubts.", "PBEsol": 0.23, "r²SCAN+rVV10": 0.34, "RPBE": 0.35}, {"member": "bare β-Si₃N₄(0001)", "note": "Its flat form's atoms differ in height by 1.3 Å, so that form isn't a level layer. Its heaped form reaches 1.2 Å deeper than the flat one, into the surface or a hollow of it, and so isn't a mound on top. Its own record lists doubts.", "r²SCAN+rVV10": 0.0, "PBEsol": 0.28, "rev-vdW-DF2": 0.23, "HSE06+D3(BJ)": -0.16}, {"member": "bare θ-TaN(0001), ending in Ta", "note": "Its own record lists doubts.", "PBEsol": 0.5, "r²SCAN+rVV10": 0.42, "RPBE": 0.41}, {"member": "chlorinated monoclinic HfO₂(-111), with 2.3 terminal Cl and 6.9 bridging Cl per nm²", "note": "The surface reacts, and a lower structure may well have been missed.", "r²SCAN+rVV10": 0.54, "PBEsol": 0.55, "rev-vdW-DF2": 0.52, "HSE06+D3(BJ)": 0.52}, {"member": "fluorinated α-Al₂O₃(0001), with 15.3 bridging F per nm²", "note": "Its flat form's atoms differ in height by 1.0 Å, so that form isn't a level layer.", "r²SCAN+rVV10": 1.88, "PBEsol": 2.69, "rev-vdW-DF2": 2.59, "HSE06+D3(BJ)": 1.68}, {"member": "graphene", "note": "In PBEsol its lone adatom is another, from a wider search.", "r²SCAN+rVV10": 1.88, "PBEsol": 2.32, "rev-vdW-DF2": 2.5}, {"member": "hydroxylated monoclinic HfO₂(-111), with 2.3 terminal OH and 2.3 bridging OH per nm²", "note": "Its own record lists doubts.", "r²SCAN+rVV10": 1.32, "rev-vdW-DF2": 1.48, "HSE06+D3(BJ)": 1.22}, {"member": "hydroxylated α-Al₂O₃(0001), with 15.3 bridging OH per nm²", "note": "Its flat form's atoms differ in height by 1.2 Å, so that form isn't a level layer. A reacted structure lies 1.5 eV lower in r²SCAN+rVV10. Its own record lists doubts.", "r²SCAN+rVV10": 1.85, "PBEsol": 2.36, "rev-vdW-DF2": 2.1, "HSE06+D3(BJ)": 1.63}, {"member": "monolayer 1T-HfS₂", "note": "A reacted structure lies 1.3 eV lower in r²SCAN+rVV10. Its own record lists doubts.", "r²SCAN+rVV10": -0.38, "PBEsol": -0.48, "rev-vdW-DF2": -0.33, "HSE06+D3(BJ)": -0.52}, {"member": "monolayer 1T-PtSe₂", "note": "The lone adatom has reacted with the surface and this cluster hasn't, so its bindings against lone adatoms include the cost of undoing that, and don't say how atoms bind when they meet on the intact surface. Its flat form's atoms differ in height by 1.6 Å, so that form isn't a level layer. A reacted structure lies 5.7 eV lower in r²SCAN+rVV10. Its own record lists doubts.", "r²SCAN+rVV10": -3.15, "PBEsol": -2.97, "rev-vdW-DF2": -3.02, "HSE06+D3(BJ)": -2.93}, {"member": "monolayer 1T-SnS₂", "note": "The surface reacts, and a lower structure may well have been missed.", "r²SCAN+rVV10": 0.56, "PBEsol": 0.53, "rev-vdW-DF2": 0.59, "HSE06+D3(BJ)": 0.52}, {"member": "monolayer MoSe₂", "note": "A reacted structure lies 4.4 eV lower in r²SCAN+rVV10. Its own record lists doubts.", "r²SCAN+rVV10": 1.27, "HSE06+D3(BJ)": 1.14}, {"member": "monolayer MoS₂", "note": "A reacted structure lies 3.8 eV lower in r²SCAN+rVV10. Its own record lists doubts.", "r²SCAN+rVV10": 1.37, "HSE06+D3(BJ)": 1.32}, {"member": "monolayer MoTe₂", "note": "In r²SCAN+rVV10 the lone adatom has sunk into the surface, while 2 of the 2 atoms of the cluster that the energies use lie over 1.5 Å higher. So its bindings against lone adatoms include the cost of bringing those up, and don't say how atoms bind when they meet on top of the surface. A reacted structure lies 7.2 eV lower in r²SCAN+rVV10. Its own record lists doubts.", "r²SCAN+rVV10": -2.09, "PBEsol": -1.77, "HSE06+D3(BJ)": -2.61}, {"member": "monolayer WSe₂", "note": "A reacted structure lies 4.5 eV lower in r²SCAN+rVV10. Its own record lists doubts.", "r²SCAN+rVV10": 1.52, "HSE06+D3(BJ)": 1.4}, {"member": "monolayer WS₂", "note": "A reacted structure lies 4.2 eV lower in r²SCAN+rVV10. Its own record lists doubts.", "r²SCAN+rVV10": 1.43, "HSE06+D3(BJ)": 1.37}, {"member": "monolayer h-BN", "note": "Its flat form's atoms differ in height by 1.0 Å, so that form isn't a level layer.", "r²SCAN+rVV10": 1.92, "PBEsol": 2.76, "rev-vdW-DF2": 2.62}, {"member": "α-cristobalite SiO₂(101) with 2.4 OSiMe₃ and 2.4 OH per nm²", "note": "A reacted structure lies 3.1 eV lower in r²SCAN+rVV10. Its own record lists doubts.", "r²SCAN+rVV10": 2.04, "PBEsol": 2.98, "rev-vdW-DF2": 2.75}, {"member": "α-cristobalite SiO₂(101) with 4.9 Cl per nm²", "note": "A reacted structure lies 2.4 eV lower in r²SCAN+rVV10. Its own record lists doubts.", "r²SCAN+rVV10": 1.89, "rev-vdW-DF2": 2.59, "HSE06+D3(BJ)": 1.67}, {"member": "α-cristobalite SiO₂(101) with 4.9 F per nm²", "note": "Its flat form's atoms differ in height by 1.1 Å, so that form isn't a level layer. A reacted structure lies 0.8 eV lower in r²SCAN+rVV10. Its own record lists doubts.", "r²SCAN+rVV10": 2.16, "PBEsol": 3.18, "rev-vdW-DF2": 2.89, "HSE06+D3(BJ)": 1.84}, {"member": "α-cristobalite SiO₂(101) with 4.9 NH₂ per nm²", "note": "Its flat form's atoms differ in height by 0.9 Å, so that form isn't a level layer. A reacted structure lies 1.4 eV lower in r²SCAN+rVV10. Its own record lists doubts.", "r²SCAN+rVV10": 1.91, "PBEsol": 2.46, "rev-vdW-DF2": 2.31, "HSE06+D3(BJ)": 1.76}, {"member": "α-cristobalite SiO₂(101) with 4.9 Si–CH₃ per nm²", "note": "A reacted structure lies 0.8 eV lower in r²SCAN+rVV10. Its own record lists doubts.", "r²SCAN+rVV10": 1.91, "PBEsol": 2.8, "rev-vdW-DF2": 2.61, "HSE06+D3(BJ)": 1.72}, {"member": "α-cristobalite SiO₂(101) with 4.9 Si–H per nm²", "note": "A reacted structure lies 2.7 eV lower in r²SCAN+rVV10. Its own record lists doubts.", "r²SCAN+rVV10": 1.9, "HSE06+D3(BJ)": 1.7}, {"member": "α-cristobalite SiO₂(101) with 4.9 single silanols per nm²", "note": "A reacted structure lies 2.1 eV lower in r²SCAN+rVV10. In PBEsol and rev-vdW-DF2 a structure is from another search. Its own record lists doubts.", "r²SCAN+rVV10": 2.06, "rev-vdW-DF2": 2.6, "HSE06+D3(BJ)": 1.96}, {"member": "β-Si₃N₄(10-10) with 4.5 NH₂ and 4.5 NH per nm²", "note": "Its heaped form reaches 0.9 Å deeper than the flat one, into the surface or a hollow of it, and so isn't a mound on top. Its own record lists doubts.", "r²SCAN+rVV10": 1.98, "PBEsol": 2.81, "rev-vdW-DF2": 2.54, "HSE06+D3(BJ)": 1.88}, {"member": "θ-TaN(0001), with a full layer of NH in the places of the next N", "note": "A reacted structure lies 4.9 eV lower in PBEsol. Its own record lists doubts.", "PBEsol": 0.33, "r²SCAN+rVV10": 0.2, "RPBE": 0.25}]}, {"quantity": "energy per atom over the bulk metal, in eV"}, {"quantity": "heaped less flat, for the whole cluster (positive if flat is lower), in eV"}]}